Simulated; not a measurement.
{"formula": "Sc6MoAs2", "space_group": "P-62m", "property": "orbital make-up of the electronic states", "method": {"name": "r²SCAN, with Löwdin's projections of the states", "program": "our DFT code", "known_error": "In our tests on 61 crystals, our DFT code and VASP agreed within 0.05 eV on a centre and 1 point on a share nine times in ten, but another choice of orbitals often changes a share by 10 to 60% of itself, and typically moves a centre by 0.1 eV, or by 0.3 for an early metal's d and 0.7 for a metal's p."}, "notes": ["Our DFT code projects the states on free atoms' orbitals, made orthogonal by Löwdin's method, and our own script averages over energy, so counts and shares are approximate.", "A shell's centre is the mean energy of the middle 80% of its filled states, over all its element's atoms, and its marks are the means around their 10% and 90% points. Its count includes its share of the bonds, so a formally empty shell has one too.", "Energies are from the Fermi level, and states are counted down to −17 eV. A shell may have gaps between its marks, so its centre is a mean and needn't be a level. Weight in a distant band can pull a mark far out, and the centre too.", "Densities of states are of both spins, and are converged to about 5%, except beside narrow peaks and in dips. Those at the Fermi level are averaged over about 0.1 eV, so beside a steep edge they take in its tail.", "The rest of the states lies in shells that aren't named, such as most elements' outer s, or in no orbital, as between the atoms. Most metals' empty p shells aren't projected on, so their neighbours' counts and shares take in part of that weight.", "The d shell of Sc is wide enough to take in part of the neighbours' states, so its weight in the filled states and at the Fermi level can be too high."], "structure": {"cell": {"a": 7.31, "c": 4.016}, "sites": [["Sc", "3f", 0.4089, 0, 0], ["Sc", "3g", 0.7536, 0, 0.5], ["Mo", "1a", 0, 0, 0], ["As", "2d", "1/3", "2/3", 0.5]], "relaxed_in": "r²SCAN", "starting_structure": "a guess, made by putting other elements into another crystal's structure, and relaxing or resizing it with learned potentials"}, "values": {"filled_shells": {"Sc 3d": {"electrons_per_atom": 1.8, "centre_eV": -1.68, "lower_mark_eV": -4.3, "upper_mark_eV": -0.3}, "Mo 4d": {"electrons_per_atom": 5.7, "centre_eV": -1.62, "lower_mark_eV": -2.3, "upper_mark_eV": -1.1}, "As 4s": {"electrons_per_atom": 1.6, "centre_eV": -11.48, "lower_mark_eV": -11.8, "upper_mark_eV": -10.0}, "As 4p": {"electrons_per_atom": 4.2, "centre_eV": -3.54, "lower_mark_eV": -4.8, "upper_mark_eV": -1.9}}, "states_at_the_fermi_level_per_eV_per_atom": 0.47, "mean_states_per_eV_per_atom_in_ranges_from_the_fermi_level": {"−1.5 to 0 eV": 0.66, "−0.3 to 0 eV": 0.56, "0 to 0.3 eV": 0.69, "0 to 1.5 eV": 0.97}, "shares_at_the_fermi_level_percent": {"Sc 3d": 84, "As 4p": 3, "Mo 4d": 2, "the rest": 11}, "states_at_the_fermi_level_per_eV_per_atom_of_its_element": {"Sc 3d": 0.59, "Mo 4d": 0.084, "As 4s": 0.007, "As 4p": 0.065}}, "ground_state": {"method": "r²SCAN", "program": "our DFT code", "energy_above_hull_meV_per_atom": 0, "magnetic_order": "none"}, "notes_on_the_results": {"notes": ["Within 1.5 eV of the Fermi level the density of states, per eV and atom and averaged over about 0.1 eV, is highest (1.55) at the lower end of that range. Within 1.5 eV of the Fermi level it is lowest (0.34) at −1.15 eV."]}, "run_times": {"this_property": ["Our DFT code, r²SCAN single point with density of states (9 atoms, 324 k-points, 1,936-point k-mesh for the density of states): 15 s on 16 vCPUs (AMD EPYC)."]}}